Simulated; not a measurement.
{"formula": "Fr3InSb2", "space_group": "Ibam", "property": "Bader charges", "method": {"name": "r²SCAN+rVV10, with Bader's analysis of the density", "program": "our DFT code", "known_error": "In our tests on over 100 crystals, our DFT code's and VASP's mean charges of an element differed by 0.01 e in the median, and by about 0.3 e at most, in perchlorates, where our DFT code's match a calculation with all the electrons."}, "notes": ["A Bader charge is not an oxidation state: in a salt it's usually smaller, and in an alloy it also counts how the atoms share the space.", "Our own script averages the atoms' charges, and gives any maximum of the density on a bond between two like atoms of a non-metal or metalloid to those atoms.", "The values leave out spin–orbit coupling.", "The remaining notes are on the crystal's structure and ground state.", "Nearly all the compounds of Fr from which the hull is built are copies of like elements' compounds, so a missing competing phase is likelier than usual.", "Without spin–orbit coupling, a narrow gap in r²SCAN+rVV10 of a compound of Sb, Te, Hg or Tl can be too wide as well as too narrow."], "values": {"mean_charges_e": {"Fr": 0.68, "In": 0.39, "Sb": -1.21}, "mean_basin_volumes_Å3": {"Fr": 48.0, "In": 25.9, "Sb": 55.4}}, "structure": {"cell": {"a": 9.04, "b": 16.549, "c": 7.721}, "sites": [["Fr", "4a", 0, 0, 0.25], ["Fr", "8j", 0.2201, 0.3277, 0], ["In", "4b", 0.5, 0, 0.25], ["Sb", "8j", 0.1745, 0.5932, 0]], "relaxed_in": "r²SCAN+rVV10", "starting_structure": "a guess, made by putting other elements into another crystal's structure, with its cell estimated from like compounds, by learned potentials and a fit to DFT's volumes"}, "ground_state": {"method": "r²SCAN+rVV10", "program": "our DFT code", "energy_above_hull_meV_per_atom": 0, "magnetic_order": "none"}, "notes_on_the_results": {"notes": ["The basins leave out 3% of the cell, where the density is under 0.001 electrons per bohr³."]}, "run_times": {"this_property": ["Our DFT code, r²SCAN+rVV10 single point with Bader charges (12 atoms, 75 k-points): 2.1 min on 4 vCPUs (Intel Xeon)."]}}